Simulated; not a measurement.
{"property": "how strain changes a point defect's energies", "host": "wurtzite GaN", "formula": "GaN", "defect": "Be on a site of Ga paired with a vacancy of N", "symbol": "Be_Ga–v_N", "method": "Plane-wave PAW DFT, in a supercell of 156 sites with one k-point away from Γ, Gaussian smearing of 0.01 eV and no symmetry, at 0 K and without vibrations, dispersion or spin–orbit coupling. Each charge starts from its own lowest site, structure and spin, which a search of many sites, rebonded shapes and random moves had found in r²SCAN and HSE06, without strain and with an older build. HSE06 relaxed the atoms to 0.005 eV/Å without strain, and to 0.01 at each strain of the series. DD-r²SCAN and r²SCAN each moved the atoms again, without strain. Each method has its own lattice and elastic constants, and its cutoff's middle is 510 eV in HSE06, 570 eV in DD-r²SCAN and 570 eV in r²SCAN. DD-r²SCAN is a dielectric-dependent global hybrid on r²SCAN, whose 18.4% of exact exchange is the inverse of r²SCAN's optical permittivity. G₀W₀ gives only the slope of the host's gap, on r²SCAN's orbitals and lattice and among 6×6×2 k-points, and warned that its gap or screening isn't converged. Each relaxed cell was searched for lower electronic states. A strained one starts from the unstrained structure and magnetic order, so another form may come lower under strain. Dipoles come from the stress less the perfect supercell's, averaged over the defect's own symmetry. Charged formation energies have Kumagai and Oba's correction, with r²SCAN's static permittivity and its slope in the strain. Their dipoles take the band edge's own slope, in place of the program's estimated offset.", "known_error": "Against measurements, and as a share of their mean size, HSE06 missed the volumes of 12 dopants in Si, Ge, GaAs and diamond by 20% on average, the pressure shifts of 16 levels in Si, Ge, GaAs and InP by 19%, and the traceless dipoles of 6 defects in Si and diamond by 26%, with every clear sign right. Most of those levels' shifts are largely the band's own. No other host was checked, and so no oxide or nitride.", "definitions": "Strain and stress are positive in tension. The conventional cell's a lies along x and its b in the plane of x and y, and tensors are listed as xx, yy, zz, yz, xz and xy. The elastic dipole is minus the formation energy's slope in the strain, with the atoms' chemical potentials fixed. The relaxation volume is that energy's slope in the pressure, where 1 Å³ is 6.24 meV/GPa. It's the crystal's change of volume at a fixed number of sites. An atom's listed neighbours are only its nearest, and may leave out bonds that are over about a tenth longer. So these volumes and the series leave out the new site that a vacancy's atom may take elsewhere, which its formation volume and enthalpy would include. A charged defect's values depend on where its electrons go, and have the Fermi level tied to the valence band's top unless they name the conduction band. Where a strain splits either edge, dipoles and slopes take its mean, while the series takes the highest valence state and the lowest conduction one. Under biaxial strain the crystal is a film on the named plane with a free face, and under uniaxial stress a bar along the named direction with free sides, both by linear elasticity. Slopes are for the printed orientation under each equivalent plane or direction. The series takes at each sign the one that lowers the energy most, as if the defect could turn. Each charge is oriented and turned by itself, so the difference of two charges' printed slopes needn't be a level's. The values hold only for the printed form and its copies under the host's symmetry. Any form on an unlike site or along an unlike bond (basal instead of along c, or the reverse) wasn't strained, though it can lie close in energy and have slopes of the other sign.", "notes": [], "host_crystal": {"space_group": "P6_3mc", "a_b_c_Å": {"HSE06": [3.185, 3.185, 5.178], "DD-r²SCAN": [3.171, 3.171, 5.157], "r²SCAN": [3.184, 3.184, 5.184]}, "volume_per_atom_Å3": {"HSE06": 11.37, "DD-r²SCAN": 11.23, "r²SCAN": 11.38}, "bulk_modulus_GPa": {"HSE06": 199, "DD-r²SCAN": 209, "r²SCAN": 196}, "elastic_constants_in_HSE06_GPa": {"C11": 368, "C12": 134, "C13": 96, "C33": 402, "C44": 101, "C66": 117}, "band_gap_eV": {"HSE06": 3.22, "DD-r²SCAN": 3.81, "r²SCAN": 2.37}, "gap_under_pressure_meV_per_GPa": {"HSE06": 38.6, "DD-r²SCAN": 37.6, "r²SCAN": 35.7, "G₀W₀": 46.2}, "dipole_to_add_per_unit_charge_for_the_conduction_band_in_HSE06_eV": [5.9, 5.9, 11.2, 0.0, 0.0, 0.0]}, "states": [{"charge": 2, "net_spin_μB": 0, "structure_in_HSE06": {"point_group_within_0.1_Å": "m", "in_words": "One Be has 3 N at 1.70 Å, and lies 0.50 Å from a site of Ga, which in the perfect crystal has 4 neighbours at a mean 1.95 Å. A site of N, which in the perfect crystal has 4 neighbours at a mean 1.95 Å, is empty, with 3 Ga at 2.36 to 2.45 Å and 1 Be at 2.45 Å from its middle. The host's other largest moves are Ga by 0.49 Å, Ga by 0.41 Å and Ga by 0.41 Å.", "nearest_atoms_Å": ["Be 1.00 0.58 0.40", "N 2.09 -0.49 -0.34", "N 0.62 0.36 2.05", "N 0.62 2.05 -0.34", "Ga -1.00 -2.81 0.36", "Ga -2.93 0.54 0.36", "Ga -1.00 -0.58 -2.85"]}, "Bader_charges_and_volumes_in_HSE06": "Be +1.71 e and 2.0 Å³; the perfect host's Ga +1.69 e and 9.1 Å³; the perfect host's N -1.69 e and 13.7 Å³", "elastic_dipole_eV": {"HSE06": [7.8, 5.8, -1.7, 0.8, 1.4, 1.7], "DD-r²SCAN": [8.1, 6.1, -1.8, 0.8, 1.4, 1.7], "r²SCAN": [8.1, 6.2, -1.6, 0.8, 1.3, 1.7]}, "relaxation_volume_Å3": {"HSE06": 3.2, "DD-r²SCAN": 3.2, "r²SCAN": 3.4}, "relaxation_volume_with_the_Fermi_level_at_the_conduction_band_Å3": {"HSE06": 15.6, "DD-r²SCAN": 15.2, "r²SCAN": 14.9}, "slopes_of_the_formation_energy": {"meV_per_%_of_biaxial_strain": {"(0 0 1)": {"HSE06": -145, "DD-r²SCAN": -150, "r²SCAN": -150}}, "meV_per_%_of_strain_under_uniaxial_stress": {"[1 0 0], [1 1 0]": {"HSE06": -62, "DD-r²SCAN": -64, "r²SCAN": -63}, "[0 1 0]": {"HSE06": -23, "DD-r²SCAN": -24, "r²SCAN": -25}}}}, {"charge": 0, "net_spin_μB": 0, "structure_in_HSE06": {"point_group_within_0.1_Å": "3m", "in_words": "One Be has 3 N at 1.71 Å, and lies 0.46 Å from a site of Ga, which in the perfect crystal has 4 neighbours at a mean 1.95 Å. A site of N, which in the perfect crystal has 4 neighbours at a mean 1.95 Å, is empty, with 3 Ga at 1.86 to 1.87 Å and 1 Be at 2.42 Å from its middle.", "nearest_atoms_Å": ["Be 0.00 0.00 -1.21", "N 1.47 -0.85 -1.38", "N 0.00 1.70 -1.38", "N -1.47 -0.85 -1.38", "Ga -1.51 -0.87 1.86", "Ga 0.00 1.75 1.86", "Ga 1.51 -0.87 1.86"]}, "Bader_charges_and_volumes_in_HSE06": "Be +1.71 e and 1.9 Å³", "elastic_dipole_eV": {"HSE06": [-14.3, -14.3, -2.1, 0.0, 0.0, 0.0], "DD-r²SCAN": [-14.7, -14.7, -2.2, 0.0, 0.0, 0.0], "r²SCAN": [-14.2, -14.2, -2.2, 0.0, 0.0, 0.0]}, "relaxation_volume_Å3": {"HSE06": -8.2, "DD-r²SCAN": -8.0, "r²SCAN": -8.3}, "slopes_of_the_formation_energy": {"meV_per_%_of_biaxial_strain": {"(0 0 1)": {"HSE06": 275, "DD-r²SCAN": 283, "r²SCAN": 273}}, "meV_per_%_of_strain_under_uniaxial_stress": {"[1 0 0], [1 1 0], [0 1 0]": {"HSE06": 94, "DD-r²SCAN": 95, "r²SCAN": 92}}}}], "levels": [{"transition": "(+2/0)", "notes": ["These charges' lowest forms are different centres, on unlike sites, along unlike axes or with their parts exchanged. So this level and its shifts hold only if the defect can move from one to the other."], "above_the_valence_band_eV": {"HSE06": 1.02, "DD-r²SCAN": 1.17, "r²SCAN": 0.43}, "growth_of_its_distance_from_the_valence_band_meV_per_GPa": {"HSE06": -36, "DD-r²SCAN": -35, "r²SCAN": -37}, "growth_of_its_distance_from_the_conduction_band_meV_per_GPa": {"HSE06": 74, "DD-r²SCAN": 73, "r²SCAN": 72}}], "agreement_of_the_methods": "Each of the defect's volumes and slopes has 3 methods. Of the 10 that aren't close to zero, they agree on every sign, and their range is a median 4% of the largest size. They agree on the order of the charges' volumes.", "series_in_HSE06": {"hydrostatic_pressure": {"volume_change_%": [-1.5, 0.0, 1.5], "pressure_GPa": [3.09, 0.0, -2.88], "band_gap_eV": [3.341, 3.225, 3.11], "charge_+2": {"change_in_formation_energy_meV": [53, 0, -62], "the_same_at_the_conduction_band_meV": [285, 0, -292], "mean_distance_from_Be_to_its_3_nearest_N_Å": [1.686, 1.697, 1.708], "mean_distance_from_an_empty_site_of_N_to_its_neighbours_Å": [2.378, 2.402, 2.426]}, "charge_0": {"change_in_formation_energy_meV": [-162, 0, 143], "mean_distance_from_Be_to_its_3_nearest_N_Å": [1.698, 1.709, 1.72], "mean_distance_from_an_empty_site_of_N_to_its_neighbours_Å": [1.98, 2.003, 2.026]}, "(+2/0)_between_different_centres_above_the_valence_band_eV": [0.913, 1.021, 1.124]}, "biaxial_strain_on_(0 0 1)": {"strain_%": [-2.0, -1.0, 0.0, 1.0, 2.0], "stress_GPa": [-9.77, -4.71, 0.0, 4.37, 8.4], "volume_change_per_unit_strain": 1.52, "band_gap_eV": [3.321, 3.282, 3.225, 3.094, 2.944], "rise_of_the_valence_top_beyond_its_mean_slope_meV": [15, 4, 0, 62, 137], "charge_+2": {"change_in_formation_energy_meV": [251, 136, 0, -36, -76], "the_same_at_the_conduction_band_meV": [443, 250, 0, -298, -638], "mean_distance_from_Be_to_its_3_nearest_N_Å": [1.679, 1.688, 1.697, 1.707, 1.716], "mean_distance_from_an_empty_site_of_N_to_its_neighbours_Å": [2.346, 2.375, 2.402, 2.43, 2.457]}, "charge_0": {"change_in_formation_energy_meV": [-624, -294, 0, 257, 477], "mean_distance_from_Be_to_its_3_nearest_N_Å": [1.673, 1.69, 1.709, 1.727, 1.746], "mean_distance_from_an_empty_site_of_N_to_its_neighbours_Å": [1.971, 1.986, 2.003, 2.022, 2.041]}, "(+2/0)_between_different_centres_above_the_valence_band_eV": [0.584, 0.807, 1.021, 1.167, 1.298]}, "uniaxial_stress_along_[1 0 0]_unless_another_is_named": {"strain_%": [-1.0, 0.0, 1.0], "stress_GPa": [-3.15, 0.0, 3.02], "volume_change_per_unit_strain": 0.52, "band_gap_eV": [3.206, 3.225, 3.166], "rise_of_the_valence_top_beyond_its_mean_slope_meV": [39, 0, 36], "charge_+2": {"direction": ["[0 1 0]", null, "[1 0 0]"], "change_in_formation_energy_meV": [94, 0, 2], "the_same_at_the_conduction_band_meV": [56, 0, -116], "mean_distance_from_Be_to_its_3_nearest_N_Å": [1.692, 1.697, 1.699], "mean_distance_from_an_empty_site_of_N_to_its_neighbours_Å": [2.394, 2.402, 2.412]}, "charge_0": {"change_in_formation_energy_meV": [-98, 0, 89], "mean_distance_from_Be_to_its_3_nearest_N_Å": [1.702, 1.709, 1.715], "mean_distance_from_an_empty_site_of_N_to_its_neighbours_Å": [1.997, 2.003, 2.01]}, "(+2/0)_between_different_centres_above_the_valence_band_eV": [0.925, 1.021, 1.064]}}, "run_times": ["HSE06 relaxation and search for lower states of the perfect supercell, in the DFT code (156 atoms): 30 s on one H200.", "HSE06 relaxation and search for lower states, in the DFT code, 2 runs (155 atoms): 28 to 36 s each on one H100.", "HSE06 relaxations and searches for lower states under strain of the perfect supercell, in the DFT code, 4 runs (156 atoms): 46 to 88 s each on one H200.", "HSE06 relaxations and searches for lower states under strain, in the DFT code, 2 runs (155 atoms): 175 to 216 s each on one H100.", "DD-r²SCAN relaxation and search for lower states of the perfect supercell, in the DFT code (156 atoms): 40 s on one H200.", "DD-r²SCAN relaxation and search for lower states, in the DFT code, 2 runs (155 atoms): 38 to 39 s each on one H100.", "r²SCAN relaxation and search for lower states of the perfect supercell, in the DFT code (156 atoms): 181 s on 8 vCPUs (AMD EPYC).", "r²SCAN relaxation and search for lower states, in the DFT code, 2 runs (155 atoms): 181 to 235 s each on 8 vCPUs (AMD EPYC 9755)."]}